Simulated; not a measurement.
{"series": "The 180° wall on (100), in PbTiO₃ with about 33% of its Pb replaced, in arrangement 1", "what_changes": "the guests", "about": "These values are gathered from the members' own records, and the series may have further members that aren't given here. A pair of members is compared in the methods that have both. The methods disagree on it if two put it in opposite orders, each by more than any stated margin, and it's otherwise too close to tell if one is within that margin. Signs are counted likewise. A percentage is null where the mean size is within the margin. Agreement between methods doesn't show that they're right.", "quantities": [{"quantity": "the wall's energy, in mJ/m²", "methods_and_checks": ["Plane-wave PAW DFT at 0 K in the DFT code. The structures are r²SCAN+rVV10's, and the other methods are single points on those. No directly measured wall energy was found to check these against."], "members": [{"member": "Ca", "note": "As those two cells relaxed, 1 of their 72 rows moved by over a third of a reversal, so the walls aren't all flat.", "r²SCAN+rVV10": 170.0, "r²SCAN": 175.0, "PBEsol": 170.0, "LDA": 207.0, "HSE06": 207.0}, {"member": "Sr", "r²SCAN+rVV10": 66.0, "r²SCAN": 69.0, "PBEsol": 67.0, "LDA": 81.0, "HSE06": 81.0}], "agreement": {"margin": 10.0, "all methods": {"on_each_member's_sign": {"agree": 2, "disagree": 0}, "on_each_pair's_order": {"agree": 1, "disagree": 0}}, "r²SCAN against r²SCAN+rVV10": {"on_each_member's_sign": {"agree": 2, "disagree": 0}, "on_each_pair's_order": {"agree": 1, "disagree": 0}, "mean_difference": 4.0, "mean_absolute_difference_as_percent_of_the_mean_size": 3.4, "mean_absolute_difference_in_changes_between_members_as_percent_of_their_mean_size": 1.9}, "PBEsol against r²SCAN+rVV10": {"on_each_member's_sign": {"agree": 2, "disagree": 0}, "on_each_pair's_order": {"agree": 1, "disagree": 0}, "mean_difference": 0.5, "mean_absolute_difference_as_percent_of_the_mean_size": 0.4, "mean_absolute_difference_in_changes_between_members_as_percent_of_their_mean_size": 1.0}, "LDA against r²SCAN+rVV10": {"on_each_member's_sign": {"agree": 2, "disagree": 0}, "on_each_pair's_order": {"agree": 1, "disagree": 0}, "mean_difference": 26.0, "mean_absolute_difference_as_percent_of_the_mean_size": 22.0, "mean_absolute_difference_in_changes_between_members_as_percent_of_their_mean_size": 21.2}, "HSE06 against r²SCAN+rVV10": {"on_each_member's_sign": {"agree": 2, "disagree": 0}, "on_each_pair's_order": {"agree": 1, "disagree": 0}, "mean_difference": 26.0, "mean_absolute_difference_as_percent_of_the_mean_size": 22.0, "mean_absolute_difference_in_changes_between_members_as_percent_of_their_mean_size": 21.2}}}, {"quantity": "the mean barrier to one step of the wall, in mJ/m²", "methods_and_checks": ["Plane-wave PAW DFT at 0 K in the DFT code. The structures are r²SCAN+rVV10's, and the other methods are single points on those. These barriers are for a periodic cell, and none has been checked against a measurement. In AlN eight defects' effects on one changed by 100% of their mean size, on average, in a cell of twice the area. The wall was held flat, so that all the rows of atoms in one plane reverse together. A wall that moves row by row meets lower barriers."], "members": [{"member": "Ca", "note": "As those two cells relaxed, 1 of their 72 rows moved by over a third of a reversal, so the walls aren't all flat.", "r²SCAN+rVV10": 143.0, "r²SCAN": 150.0, "PBEsol": 153.0, "LDA": 173.0, "HSE06": 176.0}, {"member": "Sr", "note": "The three steps happen to pass no Sr.", "r²SCAN+rVV10": 29.0, "r²SCAN": 31.0, "PBEsol": 30.0, "LDA": 35.0, "HSE06": 39.0}], "agreement": {"margin": 10.0, "all methods": {"on_each_member's_sign": {"agree": 2, "disagree": 0}, "on_each_pair's_order": {"agree": 1, "disagree": 0}}, "r²SCAN against r²SCAN+rVV10": {"on_each_member's_sign": {"agree": 2, "disagree": 0}, "on_each_pair's_order": {"agree": 1, "disagree": 0}, "mean_difference": 4.5, "mean_absolute_difference_as_percent_of_the_mean_size": 5.2, "mean_absolute_difference_in_changes_between_members_as_percent_of_their_mean_size": 4.4}, "PBEsol against r²SCAN+rVV10": {"on_each_member's_sign": {"agree": 2, "disagree": 0}, "on_each_pair's_order": {"agree": 1, "disagree": 0}, "mean_difference": 5.5, "mean_absolute_difference_as_percent_of_the_mean_size": 6.4, "mean_absolute_difference_in_changes_between_members_as_percent_of_their_mean_size": 7.9}, "LDA against r²SCAN+rVV10": {"on_each_member's_sign": {"agree": 2, "disagree": 0}, "on_each_pair's_order": {"agree": 1, "disagree": 0}, "mean_difference": 18.0, "mean_absolute_difference_as_percent_of_the_mean_size": 20.9, "mean_absolute_difference_in_changes_between_members_as_percent_of_their_mean_size": 21.1}, "HSE06 against r²SCAN+rVV10": {"on_each_member's_sign": {"agree": 2, "disagree": 0}, "on_each_pair's_order": {"agree": 1, "disagree": 0}, "mean_difference": 21.5, "mean_absolute_difference_as_percent_of_the_mean_size": 25.0, "mean_absolute_difference_in_changes_between_members_as_percent_of_their_mean_size": 20.2}}}]}